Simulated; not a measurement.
{"series": "Paramagnetic pairs with N on a site of O in α-Al₂O₃, at the charge +1", "what_changes": "its partner (a small v is a vacancy)", "about": "These values are gathered from the members' own records, and the series may have further members that aren't given here. A pair of members is compared in the methods that have both. The methods disagree on it if two put it in opposite orders, each by more than any stated margin, and it's otherwise too close to tell if one is within that margin. Signs are counted likewise. A percentage is null where the mean size is within the margin. Agreement between methods doesn't show that they're right.", "quantities": [{"quantity": "the principal hyperfine coupling of ²⁷Al, for the shell and along the axis where it's largest in HSE06, in MHz", "methods_and_checks": ["These are calculated by DFT in VASP, in HSE06, a dielectric-dependent PBE0, r²SCAN and PBEsol, all at HSE06's static structure, with no spin–orbit coupling. Even in the hybrids, a small isotropic part can be off by tens of per cent or more for that reason, as each record's tests on radicals show. Each cell has one k-point. For the same spin density a coupling goes as 1/S. Against measured couplings, HSE06's median error in size was 7% for nuclei other than transition-metal guests' own, which passed our check, and 39% for those, which missed it: d³ and d⁵ ions were too small, and the d⁷ and d⁸ ions of Co, Ni and Cu too large."], "members": [{"member": "C_Al, S = 1/2", "note": "never the lowest charge", "HSE06": -14.1, "DD-PBE0": -15.1, "r²SCAN": -13.5, "PBEsol": -9.12}, {"member": "C_O, S = 1", "note": "another state is close", "HSE06": 78.2, "DD-PBE0": 78.9, "r²SCAN": 74.7, "PBEsol": 78.6}, {"member": "Ca_Al, S = 1/2", "note": "never the lowest charge", "HSE06": 19.6, "DD-PBE0": 19.1, "r²SCAN": 20.4, "PBEsol": 22.2}, {"member": "Cl_O, S = 1/2", "HSE06": -24.0, "DD-PBE0": -24.6, "r²SCAN": -25.8, "PBEsol": -22.3}, {"member": "Cu_i, S = 1/2", "note": "the PAW file's error in its metal's a is large", "HSE06": 20.8, "DD-PBE0": 19.2, "r²SCAN": 22.3, "PBEsol": 25.6}, {"member": "F_O, S = 1/2", "HSE06": -30.0, "DD-PBE0": -30.9, "r²SCAN": -31.8, "PBEsol": -27.8}, {"member": "Ge_Al, S = 1/2", "HSE06": -22.5, "DD-PBE0": -23.2, "r²SCAN": -23.5, "PBEsol": -19.9}, {"member": "H_i, S = 1/2", "HSE06": -20.1, "DD-PBE0": -20.0, "r²SCAN": -20.4, "PBEsol": -17.2}, {"member": "Hf_Al, S = 1/2", "HSE06": -24.2, "DD-PBE0": -24.9, "r²SCAN": -25.4, "PBEsol": -21.5}, {"member": "Mg_Al, S = 1/2", "HSE06": -24.6, "DD-PBE0": -25.6, "r²SCAN": -25.6, "PBEsol": -21.2}, {"member": "N_O, S = 1/2", "HSE06": 77.9, "DD-PBE0": 77.4, "r²SCAN": 79.9, "PBEsol": 80.4}, {"member": "Si_Al, S = 1/2", "HSE06": -21.7, "DD-PBE0": -22.4, "r²SCAN": -23.1, "PBEsol": -19.5}, {"member": "Zn_Al, S = 1/2", "note": "never the lowest charge", "HSE06": -21.1, "DD-PBE0": -21.8, "r²SCAN": -21.9, "PBEsol": -18.7}, {"member": "Zr_Al, S = 1/2", "note": "a small coupling of Zr is rough", "HSE06": -24.4, "DD-PBE0": -25.1, "r²SCAN": -25.7, "PBEsol": -21.7}], "agreement": {"margin": 1.0, "all methods": {"on_each_member's_sign": {"agree": 14, "disagree": 0}, "on_each_pair's_order": {"agree": 80, "disagree": 1, "too_close_to_tell": 10}}, "DD-PBE0 against HSE06": {"on_each_member's_sign": {"agree": 14, "disagree": 0}, "on_each_pair's_order": {"agree": 80, "disagree": 0, "too_close_to_tell": 11}, "mean_difference": -0.629, "mean_absolute_difference_as_percent_of_the_mean_size": 2.5, "mean_absolute_difference_in_changes_between_members_as_percent_of_their_mean_size": 1.5}, "r²SCAN against HSE06": {"on_each_member's_sign": {"agree": 14, "disagree": 0}, "on_each_pair's_order": {"agree": 81, "disagree": 0, "too_close_to_tell": 10}, "mean_difference": -0.657, "mean_absolute_difference_as_percent_of_the_mean_size": 4.5, "mean_absolute_difference_in_changes_between_members_as_percent_of_their_mean_size": 4.6}, "PBEsol against HSE06": {"on_each_member's_sign": {"agree": 14, "disagree": 0}, "on_each_pair's_order": {"agree": 81, "disagree": 0, "too_close_to_tell": 10}, "mean_difference": 2.72, "mean_absolute_difference_as_percent_of_the_mean_size": 9.0, "mean_absolute_difference_in_changes_between_members_as_percent_of_their_mean_size": 3.4}}}, {"quantity": "the principal hyperfine coupling of ¹⁷O, for the shell and along the axis where it's largest in HSE06, in MHz", "methods_and_checks": ["These are calculated by DFT in VASP, in HSE06, a dielectric-dependent PBE0, r²SCAN and PBEsol, all at HSE06's static structure, with no spin–orbit coupling. Even in the hybrids, a small isotropic part can be off by tens of per cent or more for that reason, as each record's tests on radicals show. Each cell has one k-point. For the same spin density a coupling goes as 1/S. Against measured couplings, HSE06's median error in size was 7% for nuclei other than transition-metal guests' own, which passed our check, and 39% for those, which missed it: d³ and d⁵ ions were too small, and the d⁷ and d⁸ ions of Co, Ni and Cu too large."], "members": [{"member": "C_Al, S = 1/2", "note": "never the lowest charge", "HSE06": -115.0, "DD-PBE0": -107.0, "r²SCAN": -127.0, "PBEsol": -112.0}, {"member": "C_O, S = 1", "note": "another state is close", "HSE06": -15.0, "DD-PBE0": -15.0, "r²SCAN": -16.4, "PBEsol": -15.0}, {"member": "Ca_Al, S = 1/2", "note": "never the lowest charge", "HSE06": -182.0, "DD-PBE0": -185.0, "r²SCAN": -189.0, "PBEsol": -163.0}, {"member": "Cl_O, S = 1/2", "HSE06": -28.8, "DD-PBE0": -28.9, "r²SCAN": -32.1, "PBEsol": -28.4}, {"member": "Cu_i, S = 1/2", "note": "the PAW file's error in its metal's a is large", "HSE06": -52.0, "DD-PBE0": -52.7, "r²SCAN": -54.0, "PBEsol": -49.4}, {"member": "F_O, S = 1/2", "HSE06": -27.5, "DD-PBE0": -27.6, "r²SCAN": -30.7, "PBEsol": -27.3}, {"member": "Ge_Al, S = 1/2", "HSE06": -27.9, "DD-PBE0": -28.0, "r²SCAN": -31.9, "PBEsol": -28.4}, {"member": "H_i, S = 1/2", "HSE06": -48.3, "DD-PBE0": -49.1, "r²SCAN": -51.7, "PBEsol": -42.3}, {"member": "Hf_Al, S = 1/2", "HSE06": -31.2, "DD-PBE0": -31.4, "r²SCAN": -34.6, "PBEsol": -30.3}, {"member": "Mg_Al, S = 1/2", "HSE06": -47.6, "DD-PBE0": -48.1, "r²SCAN": -54.3, "PBEsol": -42.9}, {"member": "N_O, S = 1/2", "HSE06": -17.3, "DD-PBE0": -17.1, "r²SCAN": -19.9, "PBEsol": -18.6}, {"member": "Si_Al, S = 1/2", "HSE06": -25.0, "DD-PBE0": -25.1, "r²SCAN": -28.4, "PBEsol": -25.1}, {"member": "Zn_Al, S = 1/2", "note": "never the lowest charge", "HSE06": -60.9, "DD-PBE0": -61.7, "r²SCAN": -68.3, "PBEsol": -54.6}, {"member": "Zr_Al, S = 1/2", "note": "a small coupling of Zr is rough", "HSE06": -30.9, "DD-PBE0": -31.1, "r²SCAN": -34.2, "PBEsol": -30.1}], "agreement": {"margin": 1.0, "all methods": {"on_each_member's_sign": {"agree": 14, "disagree": 0}, "on_each_pair's_order": {"agree": 86, "disagree": 0, "too_close_to_tell": 5}}, "DD-PBE0 against HSE06": {"on_each_member's_sign": {"agree": 14, "disagree": 0}, "on_each_pair's_order": {"agree": 87, "disagree": 0, "too_close_to_tell": 4}, "mean_difference": 0.114, "mean_absolute_difference_as_percent_of_the_mean_size": 2.1, "mean_absolute_difference_in_changes_between_members_as_percent_of_their_mean_size": 4.3}, "r²SCAN against HSE06": {"on_each_member's_sign": {"agree": 14, "disagree": 0}, "on_each_pair's_order": {"agree": 86, "disagree": 0, "too_close_to_tell": 5}, "mean_difference": -4.51, "mean_absolute_difference_as_percent_of_the_mean_size": 8.9, "mean_absolute_difference_in_changes_between_members_as_percent_of_their_mean_size": 6.8}, "PBEsol against HSE06": {"on_each_member's_sign": {"agree": 14, "disagree": 0}, "on_each_pair's_order": {"agree": 87, "disagree": 0, "too_close_to_tell": 4}, "mean_difference": 3.0, "mean_absolute_difference_as_percent_of_the_mean_size": 6.5, "mean_absolute_difference_in_changes_between_members_as_percent_of_their_mean_size": 11.5}}}]}